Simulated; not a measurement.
{"property": "how strain changes a point defect's energies", "host": "cuprite Cu2O", "formula": "Cu2O", "defect": "Na on a site of Cu", "symbol": "Na_Cu", "method": "Plane-wave PAW DFT, in a supercell of 120 sites with one k-point away from Γ, Gaussian smearing of 0.01 eV and no symmetry, at 0 K and without vibrations, dispersion or spin–orbit coupling. Each charge starts from its own lowest site, structure and spin, which a search of many sites, rebonded shapes and random moves had found in r²SCAN and HSE06, without strain and with an older build. HSE06 relaxed the atoms to 0.005 eV/Å without strain, and to 0.01 at each strain of the series. DD-r²SCAN and r²SCAN each moved the atoms again, without strain. Each method has its own lattice and elastic constants, and its cutoff's middle is 510 eV in HSE06, 570 eV in DD-r²SCAN and 570 eV in r²SCAN. DD-r²SCAN is a dielectric-dependent global hybrid on r²SCAN, whose 12.1% of exact exchange is the inverse of r²SCAN's optical permittivity. Each relaxed cell was searched for lower electronic states. A strained one starts from the unstrained structure and magnetic order, so another form may come lower under strain. Dipoles come from the stress less the perfect supercell's, averaged over the defect's own symmetry.", "known_error": "Against measurements, and as a share of their mean size, HSE06 missed the volumes of 12 dopants in Si, Ge, GaAs and diamond by 20% on average, the pressure shifts of 16 levels in Si, Ge, GaAs and InP by 19%, and the traceless dipoles of 6 defects in Si and diamond by 26%, with every clear sign right. Most of those levels' shifts are largely the band's own. No other host was checked, and so no oxide or nitride.", "definitions": "Strain and stress are positive in tension. The conventional cell's a lies along x and its b in the plane of x and y, and tensors are listed as xx, yy, zz, yz, xz and xy. The elastic dipole is minus the formation energy's slope in the strain, with the atoms' chemical potentials fixed. The relaxation volume is that energy's slope in the pressure, where 1 Å³ is 6.24 meV/GPa. It's the crystal's change of volume at a fixed number of sites. An atom's listed neighbours are only its nearest, and may leave out bonds that are over about a tenth longer. Under biaxial strain the crystal is a film on the named plane with a free face, and under uniaxial stress a bar along the named direction with free sides, both by linear elasticity. Slopes are for the printed orientation under each equivalent plane or direction. The series takes at each sign the one that lowers the energy most, as if the defect could turn. The values hold only for the printed form and its copies under the host's symmetry. Any form on an unlike site or along an unlike bond wasn't strained, though it can lie close in energy and have slopes of the other sign.", "notes": [], "host_crystal": {"space_group": "Pn-3m", "a_b_c_Å": {"HSE06": [4.282, 4.282, 4.282], "DD-r²SCAN": [4.249, 4.249, 4.249], "r²SCAN": [4.247, 4.247, 4.247]}, "volume_per_atom_Å3": {"HSE06": 13.08, "DD-r²SCAN": 12.78, "r²SCAN": 12.77}, "bulk_modulus_GPa": {"HSE06": 114, "DD-r²SCAN": 126, "r²SCAN": 128}, "elastic_constants_in_HSE06_GPa": {"C11": 127, "C12": 108, "C44": 13}, "band_gap_eV": {"HSE06": 1.97, "DD-r²SCAN": 1.83, "r²SCAN": 0.79}, "gap_under_pressure_meV_per_GPa": {"HSE06": 23.9, "DD-r²SCAN": 20.7, "r²SCAN": 18.2}}, "states": [{"charge": 0, "net_spin_μB": 0, "structure_in_HSE06": {"point_group_within_0.1_Å": "-3m", "in_words": "One Na has 2 O at 2.14 Å and 6 Cu at 3.08 Å, and lies on a site of Cu, which in the perfect crystal has 2 neighbours at a mean 1.85 Å.", "nearest_atoms_Å": ["Na 0.00 0.00 0.00", "O 1.23 -1.23 1.24", "O -1.23 1.23 -1.24", "Cu 2.18 2.18 0.00", "Cu 0.00 2.18 2.19", "Cu -2.18 0.00 2.19", "Cu -2.18 -2.18 0.00", "Cu 2.18 0.00 -2.19", "Cu 0.00 -2.18 -2.19"]}, "Bader_charges_and_volumes_in_HSE06": "Na +0.85 e and 8.7 Å³; the perfect host's Cu +0.58 e and 14.2 Å³; the perfect host's O -1.16 e and 10.9 Å³", "elastic_dipole_eV": {"HSE06": [5.4, 5.4, 5.4, -0.8, 0.8, -0.8], "DD-r²SCAN": [5.9, 5.9, 5.9, -0.6, 0.6, -0.6], "r²SCAN": [6.0, 6.0, 6.0, -0.5, 0.5, -0.5]}, "relaxation_volume_Å3": {"HSE06": 7.6, "DD-r²SCAN": 7.4, "r²SCAN": 7.6}, "slopes_of_the_formation_energy": {"meV_per_%_of_biaxial_strain": {"(0 0 1), (0 1 0), (1 0 0)": {"HSE06": -16, "DD-r²SCAN": -15, "r²SCAN": -15}}, "meV_per_%_of_strain_under_uniaxial_stress": {"[1 1 0], [1 0 -1], [0 1 1]": {"HSE06": 5, "DD-r²SCAN": 4, "r²SCAN": 4}, "[1 0 1], [1 -1 0], [0 1 -1]": {"HSE06": -16, "DD-r²SCAN": -12, "r²SCAN": -11}}}}], "agreement_of_the_methods": "Each of the defect's volumes and slopes has 3 methods. Of the 3 that aren't close to zero, they agree on every sign, and their range is a median 10% of the largest size.", "series_in_HSE06": {"hydrostatic_pressure": {"volume_change_%": [-1.5, 0.0, 1.5], "pressure_GPa": [1.77, 0.0, -1.64], "band_gap_eV": [2.007, 1.966, 1.925], "charge_0": {"change_in_formation_energy_meV": [81, 0, -82], "mean_distance_from_Na_to_its_2_nearest_O_Å": [2.117, 2.137, 2.158]}}, "biaxial_strain_on_(0 0 1)_unless_another_is_named": {"strain_%": [-2.0, -1.0, 0.0, 1.0, 2.0], "stress_GPa": [-1.04, -0.52, 0.0, 0.51, 1.02], "volume_change_per_unit_strain": 0.3, "band_gap_eV": [1.921, 1.945, 1.966, 1.904, 1.847], "charge_0": {"change_in_formation_energy_meV": [28, 16, 0, -18, -39], "mean_distance_from_Na_to_its_2_nearest_O_Å": [2.129, 2.133, 2.137, 2.141, 2.146]}}, "uniaxial_stress_along_[1 1 0]_unless_another_is_named": {"strain_%": [-1.0, 0.0, 1.0], "stress_GPa": [-0.35, 0.0, 0.35], "volume_change_per_unit_strain": 0.1, "band_gap_eV": [1.945, 1.966, 1.945], "charge_0": {"direction": ["[1 1 0]", null, "[1 0 1]"], "change_in_formation_energy_meV": [-5, 0, -16], "mean_distance_from_Na_to_its_2_nearest_O_Å": [2.136, 2.137, 2.14]}}}, "run_times": ["HSE06 relaxation and search for lower states of the perfect supercell, in the DFT code (120 atoms): 37 s on one H200.", "HSE06 relaxation and search for lower states, in the DFT code (120 atoms): 1,176 s on 16 vCPUs (AMD EPYC).", "HSE06 relaxations and searches for lower states under strain of the perfect supercell, in the DFT code, 4 runs (120 atoms): 62 to 123 s each on one H200.", "HSE06 relaxations and searches for lower states under strain, in the DFT code (120 atoms): 31,952 s on 16 vCPUs (Intel Xeon).", "DD-r²SCAN relaxation and search for lower states of the perfect supercell, in the DFT code (120 atoms): 50 s on one H100.", "DD-r²SCAN relaxation and search for lower states, in the DFT code (120 atoms): 58 s on one H100.", "r²SCAN relaxation and search for lower states of the perfect supercell, in the DFT code (120 atoms): 319 s on 8 vCPUs (AMD EPYC).", "r²SCAN relaxation and search for lower states, in the DFT code (120 atoms): 343 s on 8 vCPUs (AMD EPYC 9755)."]}